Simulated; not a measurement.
{"formula": "RaPb3O4", "space_group": "P-62c", "property": "orbital make-up of the electronic states", "method": {"name": "r²SCAN, with Löwdin's projections of the states", "program": "our DFT code", "known_error": "In our tests on 61 crystals, our DFT code and VASP agreed within 0.05 eV on a centre and 1 point on a share nine times in ten, but another choice of orbitals often changes a share by 10 to 60% of itself, and typically moves a centre by 0.1 eV, or by 0.3 for an early metal's d and 0.7 for a metal's p."}, "notes": ["Our DFT code projects the states on free atoms' orbitals, made orthogonal by Löwdin's method, and our own script averages over energy, so counts and shares are approximate.", "A shell's centre is the mean energy of the middle 80% of its filled states, over all its element's atoms, and its marks are the means around their 10% and 90% points. Its count includes its share of the bonds, so a formally empty shell has one too.", "What a shell has below the lowest energy that is counted, as in the 2s bands of N, O and F, is left out, so its count can be short.", "Energies are from the valence-band top, and states are counted down to −12 eV, or −17 for Pb 6s. A shell may have gaps between its marks, so its centre is a mean and needn't be a level. Weight in a distant band can pull a mark far out, and the centre too.", "The shares of the highest filled and the lowest empty state are means over any states that are degenerate with them. Those within 0.3 eV can differ, since a flatter band nearby can outweigh that state.", "The rest of the states lies in shells that aren't named, such as most elements' outer s, or in no orbital, as between the atoms. Most metals' empty p shells aren't projected on, so their neighbours' counts and shares take in part of that weight.", "The empty d shell of Ra is projected on for the shares, and not for the counts.", "The d shell of Ra is wide enough to take in part of the neighbours' states, so its weight in the filled states can be too high.", "These states are calculated without spin–orbit coupling, which would split Pb 6p.", "The remaining notes are on the crystal's structure and ground state.", "Nearly all the compounds of Ra from which the hull is built are copies of like elements' compounds, so a missing competing phase is likelier than usual.", "The gap in r²SCAN is typically 20 to 30% too narrow, by our tests."], "values": {"filled_shells": {"Pb 6s": {"electrons_per_atom": 1.6, "centre_eV": -5.92, "lower_mark_eV": -7.7, "upper_mark_eV": -0.7}, "Pb 6p": {"electrons_per_atom": 1.3, "centre_eV": -2.2, "lower_mark_eV": -4.5, "upper_mark_eV": -0.6}, "O 2p": {"electrons_per_atom": 5.0, "centre_eV": -1.88, "lower_mark_eV": -4.8, "upper_mark_eV": -0.6}}, "shares_within_0.3_eV_of_the_valence_band_top_percent": {"O 2p": 65, "Pb 6s": 16, "Pb 6p": 14, "Ra 6d": 3, "the rest": 2}, "shares_within_0.3_eV_of_the_conduction_band_bottom_percent": {"Pb 6p": 67, "O 2p": 12, "Pb 6s": 5, "Ra 6d": 1, "the rest": 15}, "shares_of_the_highest_filled_state_percent": {"O 2p": 65, "Pb 6s": 18, "Pb 6p": 11, "Ra 6d": 5, "the rest": 2}, "shares_of_the_lowest_empty_state_percent": {"Pb 6p": 69, "O 2p": 9, "Pb 6s": 5, "Ra 6d": 1, "the rest": 15}}, "structure": {"cell": {"a": 8.006, "c": 6.303}, "sites": [["Ra", "2c", "1/3", "2/3", 0.25], ["Pb", "6h", 0.3481, 0.1647, 0.25], ["O", "2d", "2/3", "1/3", 0.25], ["O", "6g", 0.3916, 0, 0]], "relaxed_in": "r²SCAN", "starting_structure": "a guess, made by putting other elements into another crystal's structure, with its cell estimated from like compounds, by learned potentials and a fit to DFT's volumes"}, "ground_state": {"method": "r²SCAN", "program": "our DFT code", "energy_above_hull_meV_per_atom": 0, "magnetic_order": "none"}, "run_times": {"this_property": ["Our DFT code, r²SCAN single point with density of states, 2 runs (16 atoms, 4×4×4 k-mesh, 576-point k-mesh for the density of states): 38 to 67 s each on 16 vCPUs (Intel Xeon).", "Of these, the runs added for the analysis of the shells (methods run: r²SCAN) used 18 vCPU-minutes.", "Of these, the runs added for the analysis of the band edges (methods run: r²SCAN) used 10 vCPU-minutes.", "A calculation may also rest on runs that weren't added for it."]}}